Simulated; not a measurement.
{"reaction": "Ru(chd)(CO)2 + Si(CH3)(OSiH3)3 → Ru(Si(OSiH3)3)(CH3)(chd)(CO)2", "site": "Si(CH3)(OSiH3)3 stands for a methyl. The surface is a low-k SiOCH.", "fragment": "Ru(chd)(CO)2 is a fragment of the precursor Ru(chd)(CO)3, and the cost of making it is left out.", "what": "Oxidative addition. It breaks Si–C, and makes Ru–Si and Ru–C.", "abbreviations": {"chd": "1,3-cyclohexadiene, C6H8"}, "about": "In area-selective deposition, unwanted growth often starts at a few sites or flaws of the surface that should stay bare. This is one first reaction at such a site, of a precursor, a fragment of one, an inhibitor, a co-reactant or a by-product. The second reactant is a small molecule that stands for one site of a surface, and its other groups only cap the bonds that would go on into the solid. It's free in the gas, so it lacks the solid's stiffness, crowding and neighbouring sites, and a cap that bends round and binds can set a value or a trend. Each molecule is taken as a monomer, though some dimerise, as many of Al's do. The entropies and rates are those of two free molecules, so they don't give a chance of sticking to a surface. The reaction was listed by rule, so the same pair may react faster in another way, and its molecules may never have been made. A complex may be held by a cap, and needn't be the lowest. Formulas show which atoms were joined at the start, and no multiple bonds.", "method": {"program": "PySCF 2.15.1, in Gaussian basis sets with density fitting. Elements beyond Kr have scalar-relativistic core potentials, and lighter ones no relativity.", "search": "The learned potential OrbMol-v2 searched each molecule's shapes, conformers and spins. It sought the path from random guesses with the bonds half made, and by drawing the free molecules together, and followed each saddle down on both sides. Isomers of one complex are taken to interconvert freely.", "structures": "The lowest few forms of each molecule and the lowest path's saddles were relaxed in ωB97X-D3(BJ), in def2-TZVP with def2-SVP on C and H. So were that path's intermediates, and the reactants' complex and the deepest one where the potential binds them by over 34 kJ/mol, in one whole spin. That functional also gave the harmonic vibrations (by finite differences), the dipoles, the Mayer bond orders and the Hirshfeld charges, whose free atoms are spherical, spin-restricted Hartree–Fock ones.", "energies": "Single points on those structures in def2-TZVPD, with no counterpoise correction. ωB97M-V is the main method, and each molecule has the spin that is lowest in it. Open shells are unrestricted, and so is a singlet saddle, pair's complex or molecule with a partly filled d shell, where ωB97X-D3(BJ) finds that lower. Those states were tested for stability only in that functional, from which the others start. The d⁰ molecules of Cr, Ru and Os were tested too, unless a doubt says otherwise, but are taken as open shells only where all four functionals prefer that by 8 kJ/mol or more, since exact exchange favours it. Other singlet molecules are restricted and untested. r²SCAN has no exact exchange, and usually puts barriers too low. Spin–orbit coupling is left out, but for the levels of free O, OH and halogen atoms, which are from separate first-order PBE0 runs in our DFT code.", "thermal_terms": "Ideal gases at 1 bar, of rigid rotors with unscaled harmonic vibrations, each in one conformer. The entropy of modes under about 100 cm⁻¹ is damped by Grimme's formula. All the methods share these terms.", "rates": "Transition-state theory from the free reactants over each saddle, with Eckart's tunnelling. That is in series with their meeting, as hard spheres 5 Å across, and with the products' parting, by detailed balance with such a meeting (or for a single product, with its falling apart at kT/h). They're forward rates, in the limit of high pressure, with any complex in a steady state. An error of 10 kJ/mol changes one eightfold at 300 °C. The shared entropies' error can be tenfold too, and isn't in the spread."}, "known_errors": ["Against measurements on small molecules, ωB97M-V missed three of our five marks. Its reaction enthalpies are off by 7 kJ/mol on average (8%) in 27 cases with no transition metal, which passed, and by 20 (24%) in 14 with one, which missed. Its 16 rates of abstraction are off threefold on average, which passed. Its 12 other rates are off twentyfold, and their changes between like cases by 106%, which missed. The worst are its only two of transition metals: Ti(NMe2)4 with NH3 is ten million times too slow, for no known reason, and Fe(CO)4 with H2, which changes spin, 20,000 times too fast. Its 20 activation energies are off by 7 kJ/mol (42%), which missed. In that order CCSD(T), which lacks that Ti case, is off by 6%, 16%, elevenfold, eightfold and 21%. Four more cases have no calculated rate. Nearly all the rates are of silanes and germanes, and none is of Mo, W, Ru, Rh or Ir, nor of an exchange between centres, a silylation, an addition to an oxo or a transfer of O.", "In 47 random cases with a rate, most of them small, a separate search from other random starts gave one over ten times higher in 1 (2%), by 300,000 times, and over ten times lower in 2.", "DFT refines only the potential's lowest saddle for a stage, unless that fails. ", "No site's model was checked against a measurement on a surface. So a small difference between two sites may be chance."], "molecules": {"Ru(chd)(CO)2": {"spin": "singlet", "charges_e": ["Ru +0.30"], "dipole_D": 2.56, "symmetry_number": 1}, "Si(CH3)(OSiH3)3": {"spin": "singlet", "reacting_bonds": ["Si–C 1.84 Å, order 1.22"], "charges_e": ["Si +0.57"], "dipole_D": 0.15, "symmetry_number": 3}, "Ru(Si(OSiH3)3)(CH3)(chd)(CO)2": {"spin": "singlet", "reacting_bonds": ["Ru–Si 2.35 Å, order 0.81", "Ru–C 2.21 Å, order 0.81"], "charges_e": ["Ru +0.28"], "dipole_D": 4.62, "symmetry_number": 1}}, "the_parted_bond_in_the_product": "Si–C 2.71 Å, order 0.14", "reaction_enthalpy_at_298_K_kJ_mol": {"ωB97M-V": -15.1, "PW6B95-D3(BJ)": 0.2, "PBE0-D3(BJ)": -6.4, "r²SCAN-D4": -1.5, "range": "15.3 kJ/mol, of values near zero", "signs": "too near zero to tell"}, "of_which_zero_point_kJ_mol": 7.9, "reaction_entropy_at_298_K_J_mol_K": -208.7, "ωB97M-V_reaction_free_energy_at_1_bar_kJ_mol": {"100 °C": 63.3, "200 °C": 84.6, "300 °C": 105.8, "400 °C": 126.9}, "paths": [{"whole_spin": "singlet", "tries": 248, "path": "The lowest found. A lower one may exist.", "stages": [{"imaginary_mode_cm-1": "172i", "enthalpy_over_the_free_reactants_at_298_K_kJ_mol": {"ωB97M-V": 29.8, "PW6B95-D3(BJ)": 34.1, "PBE0-D3(BJ)": 33.6, "r²SCAN-D4": 38.1, "range": "8.3 kJ/mol, 24% of their mean size", "signs": "agree"}, "of_which_zero_point_kJ_mol": 4.1, "entropy_at_298_K_J_mol_K": -217.3, "parting": ["Si–C 1.95 Å, order 0.91"], "forming": ["Ru–Si 2.75 Å, order 0.29", "Ru–C 2.45 Å, order 0.29"], "charge_on_the_first_reactants_atoms_e": 0.1, "structure_Å": "Ru 0.00 0.00 0.00; C 0.25 -0.20 2.13; H 0.66 -1.10 2.58; C -1.13 -0.06 1.86; H -1.83 -0.86 2.09; C -1.49 1.13 1.13; H -2.53 1.17 0.78; C -0.90 2.47 1.57; H -1.09 3.22 0.78; H -1.42 2.83 2.47; C 0.61 2.32 1.83; H 0.87 2.62 2.86; H 1.19 2.98 1.16; C 1.06 0.89 1.60; H 2.14 0.74 1.64; C 1.50 -1.05 -0.51; O 2.47 -1.62 -0.75; C 0.33 1.41 -1.27; O 0.57 2.32 -1.90; C -1.62 -1.00 -1.53; H -2.03 -0.02 -1.28; H -2.54 -1.59 -1.74; H -1.04 -0.97 -2.45; Si -1.18 -2.46 -0.31; O -0.26 -2.98 0.95; Si 0.97 -4.02 1.23; H 0.46 -5.18 2.00; H 2.00 -3.32 2.04; H 1.59 -4.49 -0.03; O -2.69 -2.71 0.29; Si -3.14 -3.67 1.55; H -4.61 -3.80 1.51; H -2.52 -5.02 1.44; H -2.74 -3.05 2.85; O -0.79 -3.57 -1.46; Si -0.20 -3.73 -2.97; H 0.46 -5.05 -3.09; H 0.79 -2.65 -3.26; H -1.30 -3.63 -3.96"}]}], "rates": {"°C": [100, 200, 300, 400], "log10_rate_constant_cm3_per_molecule_and_s": {"ωB97M-V": [-22.0, -21.0, -20.3, -19.8], "PW6B95-D3(BJ)": [-22.6, -21.5, -20.7, -20.1], "PBE0-D3(BJ)": [-22.5, -21.4, -20.6, -20.1], "r²SCAN-D4": [-23.2, -21.9, -21.1, -20.4], "range": [1.2, 0.9, 0.8, 0.6]}, "ωB97M-V_log10_chance_per_collision": [-12.3, -11.4, -10.7, -10.3], "ωB97M-V_limited_at_300_°C_by": "a saddle", "ωB97M-V_tunnelling_factor_at_the_highest_saddle": [1.0, 1.0, 1.0, 1.0]}, "run_times": ["search over shapes, conformers and spins, with the learned potential OrbMol-v2, 2 runs (19 to 20 atoms): 74 to 109 s each on 4 vCPUs (AMD EPYC).", "ωB97X-D3(BJ) relaxations and vibrations, and single points in four functionals, in PySCF (19 atoms): 1,998 s on 8 vCPUs (AMD EPYC).", "ωB97X-D3(BJ) relaxations and vibrations, and single points in four functionals, in PySCF (20 atoms): 697 s on 16 vCPUs (AMD EPYC).", "search over shapes, conformers and spins, with the learned potential OrbMol-v2 (39 atoms): 305 s on 16 vCPUs (Intel Xeon).", "ωB97X-D3(BJ) relaxations and vibrations, and single points in four functionals, in PySCF (39 atoms): 20,866 s on 32 vCPUs (AMD EPYC).", "search for a reaction's path, with the learned potential OrbMol-v2, 2 runs (39 atoms): 3,248 to 4,331 s each on 16 vCPUs (AMD EPYC).", "ωB97X-D3(BJ) saddle search and vibrations, and single points in four functionals, in PySCF (39 atoms): 11,892 s on 32 vCPUs (AMD EPYC).", "ωB97X-D3(BJ) relaxation of a complex, in PySCF (39 atoms): 7,619 s on 32 vCPUs (AMD EPYC)."]}